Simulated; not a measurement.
{"property": "nucleation of a metal on a surface: a small cluster, flat against heaped", "metal": "Sb", "atoms": 3, "substrate": "Si(111), with one CH₃ on each top Si atom", "series": ["Sb clusters on Si(111), with one CH₃ on each top Si atom, by the number of atoms", "Clusters of 3 atoms on Si(111), with one CH₃ on each top Si atom, by the metal", "Clusters of 3 Sb atoms, by the substrate"], "slab": "The slab was cut from the bulk crystal, with 3 bilayers and an H-capped back. The lowest bilayer and its H are held. Its cell has 99 atoms. A cluster on top may be only metastable, and bindings can't be compared between metals here.", "method": "Plane-wave PAW DFT, with a dipole correction, a 2×2 k-mesh and 0.03 eV of Gaussian smearing, from which the energies are extrapolated to none. r²SCAN+rVV10 (cutoff 510 eV) chose the structures. PBEsol (510 eV) and rev-vdW-DF2 (510 eV) relaxed those again wherever they give a value, with no wider search. All are on r²SCAN+rVV10's lattice. In the DFT code each final energy had a search for lower electronic states with collinear spins, which doesn't try every magnetic order. There is no spin–orbit, zero-point or thermal term, and no vibrations were calculated. The free atom is in each method's lowest state, which needn't be the real atom's.", "search": "The learned potentials PET-MAD-S v1.6.0 and PET-OMat-S v1.0.0 (with D3) and a third one relaxed 370 random, grown and altered starts, and any that split or came within 4.3 Å of its periodic image was dropped. r²SCAN+rVV10 at 450 eV on a 1×1 k-mesh shifted off Γ began to relax 17 of their low structures, and went on with 8, of which 4 had the full settings. A potential also chose some of the relaxations' steps, but every structure here ends on DFT's own forces (at most 0.06 eV/Å, or 0.08 in the other relaxed methods).", "definitions": "A cluster is heaped if an atom sits on top of others, or stands over 1.2 Å above one and clearly further from the slab, so an upright one counts. Any other is called flat, and can be tilted, puckered or even three-dimensional. Either may be a saddle. One under which a bond of the slab has parted counts apart, as reacted. Reactions, alloying and defects weren't searched for. But for their difference, the energies are of the lower of flat and heaped, and a positive binding is a gain.", "known_errors": "This method missed our own marks against measurements. In r²SCAN+rVV10, dimers' binding on metals had a median error of 47% (0.09 eV; always guessing the measured median gives 34%), too strong in 6 of 14, with the right sign in 10 of 11 changes over 0.1 eV. Lone atoms' binding, nearly all on metals, had a median error of 26% (0.53 eV; always guessing the measured median gives 15%), too strong in 21 of 26, with the right sign in 48 of 62 changes over 0.1 eV. Whether the flat cluster of six is the lower gave the observed wetting in 50 of 59 pairs, and wrongly said 'wets' in 9 and 'does not wet' in 0, while guessing that metals alone are wetted gets 50. No nitride, silica or passivated face was among these. A search of twice the effort from another seed, on 25 random pairs of this sort, ended over 0.1 eV lower for 8 of 129 structures and as much higher for 1 (by at most 1.2 eV, or 11% of that one's binding against free atoms). It found 6 forms that the first hadn't, and missed 3. With a denser mesh (and a metal one layer thicker) or a wider sheet, the binding per atom of 12 clusters of four against free atoms moved by at most 0.09 eV (2%). Heaped less flat moved by at most 0.11 eV (10% of its mean size), but for one case whose new search missed the lowest heap, by 2.0 eV.", "doubts": ["Some of these results are doubtful; see the notes after them."], "energies_eV": {"heaped less flat, for the whole cluster (positive if flat is lower)": {"r²SCAN+rVV10": 0.09, "PBEsol": 0.03, "rev-vdW-DF2": 0.08}, "binding per atom, against lone adatoms": {"r²SCAN+rVV10": 1.71, "PBEsol": 2.03, "rev-vdW-DF2": 1.86}, "binding of the last atom, against a lone adatom": {"r²SCAN+rVV10": 2.36, "PBEsol": 2.62, "rev-vdW-DF2": 2.32}, "binding per atom, against free atoms": {"r²SCAN+rVV10": 1.86, "PBEsol": 2.08, "rev-vdW-DF2": 2.01}}, "agreement_on_the_sign": {"heaped less flat, for the whole cluster (positive if flat is lower)": "too close to tell, as a value is within 0.05 eV of zero", "binding per atom, against lone adatoms": "all 3 methods agree"}, "structures_in_r²SCAN+rVV10": {"surface_cell_ang": [[11.53, 0.0], [-5.77, 9.99]], "flat": {"shape": "planar", "raised_atoms": 0, "distances_between_neighbours_ang": [2.7, 2.7, 2.86], "each_atom's_nearest_in_the_slab_ang": ["H 3.22", "H 3.27", "H 3.21"], "heights_over_the_clean_slab's_highest_atom_but_H_ang": [3.54, 3.59, 3.52], "largest_move_of_a_slab_atom_but_H_ang": 0.03, "bader_charge_e": 0.03, "atoms'_Hirshfeld_moments_muB": [0.6, -0.3, 0.6], "moment_of_the_cell_muB": 1.0, "highest_filled_and_lowest_empty_level_on_the_mesh_from_the_vacuum_eV": [-4.1, -3.77], "binding_within_the_cluster_lifted_off_and_frozen_eV": 5.19, "binding_of_that_frozen_cluster_to_the_slab_eV": 0.39, "distance_to_its_periodic_image_ang": 9.0, "atoms_from_its_middle_ang": ["Sb 1.03 1.26 -0.01", "Sb 0.59 -1.41 0.04", "Sb -1.61 0.16 -0.03"], "nearest_slab_atoms_ang": ["H -1.12 0.44 -3.19", "H 0.50 1.14 -3.18", "H 0.99 -1.13 -3.19", "H 0.80 -2.88 -3.17", "H -2.83 -1.14 -3.16", "H 2.72 0.44 -3.16", "H -3.33 1.10 -3.16"]}, "heaped": {"shape": "planar", "raised_atoms": 1, "distances_between_neighbours_ang": [2.7, 2.71, 2.86], "each_atom's_nearest_in_the_slab_ang": ["H 5.35", "H 3.37", "H 3.38"], "heights_over_the_clean_slab's_highest_atom_but_H_ang": [5.67, 3.54, 3.43], "largest_move_of_a_slab_atom_but_H_ang": 0.01, "bader_charge_e": 0.03, "atoms'_Hirshfeld_moments_muB": [-0.3, 0.6, 0.6], "moment_of_the_cell_muB": 1.0, "highest_filled_and_lowest_empty_level_on_the_mesh_from_the_vacuum_eV": [-3.9, -3.71], "binding_within_the_cluster_lifted_off_and_frozen_eV": 5.19, "binding_of_that_frozen_cluster_to_the_slab_eV": 0.3, "distance_to_its_periodic_image_ang": 8.9, "atoms_from_its_middle_ang": ["Sb -0.46 0.12 1.45", "Sb 0.03 -1.48 -0.67", "Sb 0.42 1.35 -0.78"], "nearest_slab_atoms_ang": ["H 0.90 -2.22 -3.84", "H -0.80 -0.65 -3.83", "H -1.02 1.10 -3.83", "H 1.14 2.68 -3.84", "H 1.41 0.04 -3.83", "H -0.50 -3.28 -3.83", "H -0.50 3.35 -3.82"]}}, "lone_adatom": {"binding_against_the_free_atom_eV": {"r²SCAN+rVV10": 0.14, "PBEsol": 0.05, "rev-vdW-DF2": 0.15}, "in_r²SCAN+rVV10": {"each_atom's_nearest_in_the_slab_ang": ["H 3.42"], "heights_over_the_clean_slab's_highest_atom_but_H_ang": [3.44], "largest_move_of_a_slab_atom_but_H_ang": 0.01, "bader_charge_e": 0.02, "atoms'_Hirshfeld_moments_muB": [2.9], "moment_of_the_cell_muB": 3.0, "highest_filled_and_lowest_empty_level_on_the_mesh_from_the_vacuum_eV": [-4.03, -3.01]}}, "free_atom's_unpaired_electrons": {"r²SCAN+rVV10": 3.0, "PBEsol": 3.0, "rev-vdW-DF2": 3.0, "HSE06+D3(BJ)": 3.0}, "clean_slab_in_r²SCAN+rVV10": {"band_edges_from_the_vacuum_on_a_3x3_mesh_through_Gamma_eV": [-3.96, -2.72]}, "other_runs": "Those of the lone adatom, the clean slab and the other references are in this pair's record of two atoms, and each smaller cluster's in its own.", "notes_on_the_results": {"doubts": ["The lone adatom is only metastable. A separate search found one that stretches or opens a bond of the surface, and is more strongly bound by 0.36 eV in PBEsol (88% of its binding) and 0.18 eV in rev-vdW-DF2 (55% of its binding)."]}, "run_times": ["relaxations with a learned potential, and not DFT, 4 runs (102 atoms): 1 to 13 s each on one shared H100.", "search for a cluster's structures on the learned potential PET-MAD-S v1.6.0 (102 atoms): 753 s on 8 vCPUs (Intel Xeon).", "search for a cluster's structures on the learned potential PET-OMat-S v1.0.0 (102 atoms): 492 s on 8 vCPUs (Intel Xeon).", "r²SCAN+rVV10 points of a first look at a cluster, in the DFT code, 4 runs (102 atoms): 74 to 113 s each on 8 vCPUs (AMD EPYC, AMD EPYC 9755, Intel Xeon).", "r²SCAN+rVV10 points of a first look at a cluster (first steps chosen on PET-OMat-S v1.0.0, corrected to them), in the DFT code, 9 runs (102 atoms): 79 to 457 s each on 8 vCPUs (AMD EPYC, AMD EPYC 9755, Intel Xeon).", "r²SCAN+rVV10 points of a first look at a cluster (first steps chosen on PET-MAD-S v1.6.0, corrected to them), in the DFT code, 4 runs (102 atoms): 91 to 299 s each on 8 vCPUs (AMD EPYC, AMD EPYC 9755, Intel Xeon).", "r²SCAN+rVV10 points that relax a cluster, in the DFT code, 4 runs (102 atoms): 97 to 281 s each on 8 vCPUs (Intel Xeon).", "r²SCAN+rVV10 points that relax a cluster (first steps chosen on PET-OMat-S v1.0.0, corrected to them), in the DFT code, 4 runs (102 atoms): 57 to 296 s each on 8 vCPUs (AMD EPYC, Intel Xeon).", "r²SCAN+rVV10 points that relax a cluster, with the search for lower states (first steps chosen on PET-OMat-S v1.0.0, corrected to them), in the DFT code, 2 runs (102 atoms): 250 to 787 s each on 16 vCPUs (AMD EPYC, Intel Xeon).", "r²SCAN+rVV10 points that relax a cluster, with the search for lower states, in the DFT code, 2 runs (102 atoms): 279 to 295 s each on 16 vCPUs (AMD EPYC, Intel Xeon).", "PBEsol points that relax a cluster, with the search for lower states (first steps chosen on PET-OMat-S v1.0.0, corrected to them), in the DFT code (102 atoms): 150 s on 16 vCPUs (AMD EPYC).", "rev-vdW-DF2 points that relax a cluster, with the search for lower states (first steps chosen on PET-OMat-S v1.0.0, corrected to them), in the DFT code (102 atoms): 183 s on 16 vCPUs (Intel Xeon).", "r²SCAN+rVV10 single points of a cluster lifted off its slab, with the search for lower states, in the DFT code, 2 runs (3 atoms): 65 to 105 s each on 8 vCPUs (AMD EPYC, Intel Xeon).", "PBEsol points that relax a cluster, with the search for lower states, in the DFT code (102 atoms): 109 s on 16 vCPUs (AMD EPYC).", "rev-vdW-DF2 points that relax a cluster, with the search for lower states, in the DFT code (102 atoms): 140 s on 16 vCPUs (AMD EPYC)."]}